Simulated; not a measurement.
{"formula": "Sr4AlTaO8", "space_group": "Cmmm", "property": "lattice thermal conductivity", "of": {"temperature_K": 300}, "method": {"name": "the phonons' Boltzmann equation with three-phonon, four-phonon and isotope scattering, and wave-like tunnelling between branches, on forces from r²SCAN", "program": "The DFT code, phono3py 4.13 and FourPhonon 1.3, with our own scripts for the force constants", "known_error": "In our test of r²SCAN near 300 K on 44 crystals that are bonded in three dimensions, it lay typically 13% above single crystals' measured values and 50% above polycrystals', and one in ten was off by a factor of 2."}, "notes": ["The crystal is taken as perfectly ordered, and any mixing of its elements on one kind of site, as in a solid solution, would usually lower the conductivity, and greatly if their masses differ widely.", "The conductivity is a mean over directions, for the perfect lattice as it is at 0 K, whether or not that survives to this temperature.", "The force constants were fitted to the forces in 100 randomly displaced supercells, with Born charges found by perturbation theory with r²SCAN.", "The strongest bonds set the cubic forces' share, which says little of a loosely held atom.", "The carriers' medians are weighted by the heat that each mode carries, and that of the free path needn't be the product of the other two. These medians follow whichever modes still carry the heat, so more scattering can raise them.", "Branches are counted from the lowest at each wavevector.", "The phonons' mesh has 486 wavevectors, and a listed mode's share of the heat is that of all its equivalent wavevectors together. The modes nearest Γ also stand for the longer waves that the mesh misses, so their shares, and those of the lowest frequencies, depend on the mesh.", "Tunnelling between branches is in the conductivity, and is left out of the shares of the heat and of the medians.", "An element's sites are numbered in the order in which the structure lists them.", "Wavevectors q are in the reciprocal axes of the conventional cell. After ≡ comes the shortest equivalent one.", "The values leave out spin–orbit coupling.", "The remaining notes are on the crystal's structure and ground state.", "In a wide-gap oxide of Ti, V, Nb, Ta, Mo or W, the gap in r²SCAN is typically 0 to 15% below the measured edge of absorption, by our tests."], "structure": {"cell": {"a": 5.476, "b": 12.657, "c": 5.464}, "sites": [["Sr", "4i", 0, 0.3502, 0], ["Sr", "4j", 0, 0.1448, 0.5], ["Al", "2a", 0, 0, 0], ["Ta", "2c", 0.5, 0, 0.5], ["O", "4i", 0, 0.1555, 0], ["O", "4j", 0, 0.3405, 0.5], ["O", "8o", 0.2461, 0, 0.2469]], "relaxed_in": "r²SCAN", "starting_structure": "a guess, made by putting other elements into another crystal's structure, and relaxing or resizing it with learned potentials"}, "values": {"conductivity_W_per_m_K": 6.2, "conductivity_by_axis_W_per_m_K": {"a": 6.6, "b": 5.4, "c": 6.5}, "isotopically_pure_conductivity_W_per_m_K": 6.2, "conductivity_in_100_nm_grains_W_per_m_K": 4.2, "conductivity_by_axis_within_one_100_nm_grain_W_per_m_K": {"a": 4.7, "b": 3.5, "c": 4.6}, "frequency_below_which_heat_is_carried_in_100_nm_grains_cm-1": {"50%": 90, "90%": 377}, "percent_of_heat_by_the_lowest_three_branches_in_100_nm_grains": 52, "lattice_thermal_diffusivity_mm2_per_s": 2.5, "isochoric_heat_capacity_MJ_per_m3_K": 2.47, "heat_carriers": {"median_free_path_nm": 37, "median_speed_km_per_s": 3.2, "median_lifetime_ps": 13, "percent_of_heat_capacity_that_carries_half_the_heat": 0.7}, "frequency_below_which_heat_is_carried_cm-1": {"50%": 68, "90%": 305}, "percent_of_heat_by_frequency_cm-1": {"0 to 50": 31, "50 to 100": 36, "100 to 150": 9, "150 to 200": 8, "200 to 250": 4, "250 to 300": 3, "300 to 350": 2, "350 to 400": 2, "400 to 450": 2, "over 450": 4}, "percent_of_heat_by_branch": {"1": 23, "2": 23, "3": 22, "4": 1, "5": 1, "6": 1, "7 to 42": 31}, "modes_that_carry_the_most_heat": [{"branch": 3, "at": "q = (1/9, 1/3, 1/9)", "equivalent_wavevectors": 8, "frequency_cm-1": 79, "speed_km_per_s": 5.6, "lifetime_ps": 13, "percent_of_heat": 3.8}, {"branch": 3, "at": "q = (0, 1/3, 1/9)", "equivalent_wavevectors": 4, "frequency_cm-1": 68, "speed_km_per_s": 5.8, "lifetime_ps": 17, "percent_of_heat": 3.0}, {"branch": 3, "at": "q = (1/9, 1/3, 0)", "equivalent_wavevectors": 4, "frequency_cm-1": 68, "speed_km_per_s": 5.7, "lifetime_ps": 17, "percent_of_heat": 3.0}, {"branch": 3, "at": "q = (1/9, 0, 1/9)", "equivalent_wavevectors": 4, "frequency_cm-1": 60, "speed_km_per_s": 5.9, "lifetime_ps": 17, "percent_of_heat": 2.8}, {"branch": 2, "at": "q = (0, 1/3, 0)", "equivalent_wavevectors": 2, "frequency_cm-1": 30, "speed_km_per_s": 3.2, "lifetime_ps": 73, "percent_of_heat": 2.8}, {"branch": 1, "at": "q = (1/9, 0, 1/9)", "equivalent_wavevectors": 4, "frequency_cm-1": 34, "speed_km_per_s": 3.5, "lifetime_ps": 44, "percent_of_heat": 2.5}, {"branch": 3, "at": "q = (0, 0, 1/9)", "equivalent_wavevectors": 2, "frequency_cm-1": 43, "speed_km_per_s": 6.2, "lifetime_ps": 23, "percent_of_heat": 2.3}, {"branch": 1, "at": "q = (1/9, 0, 0)", "equivalent_wavevectors": 2, "frequency_cm-1": 23, "speed_km_per_s": 3.4, "lifetime_ps": 77, "percent_of_heat": 2.2}], "heat_capacity_weighted_anharmonic_linewidth_percent_of_frequency": 2.3, "cubic_forces_at_classical_thermal_displacements_percent_of_harmonic": 14, "four_phonon_percent_of_heat_carrying_phonons_scattering": 10, "tunnelling_percent_of_conductivity": 8}, "ground_state": {"method": "r²SCAN", "program": "dft", "energy_above_hull_meV_per_atom": 0, "magnetic_order": "none"}, "notes_on_the_results": {"notes": ["The conductivity would be 11% higher without four-phonon scattering, and 1% lower in the relaxation-time approximation.", "Our own correction for the longest sound waves, which phono3py's mesh samples poorly, gives 15% of the conductivity.", "The grains' walls are taken to scatter every phonon. The conductivity in grains includes 0.47 W/(m K) of tunnelling, which was calculated again with the walls' scattering added to the modes' widths. The values by axis within one grain include tunnelling.", "Tunnelling isn't calculated again for the mean values without four-phonon scattering and with one isotope of each element, but is held at 0.47 W/(m K).", "By the fitted force constants, the lowest optical mode at Γ is 100 cm⁻¹, moving the atoms mostly along c, with 77% of its kinetic energy on Sr (77% on Sr2) and 23% on O (10% on O1); and the lowest mode of the waves that double the cell, at the zone-boundary point q = (1, 0, 0) ≡ (0, 1, 0), is 68 cm⁻¹, moving the atoms mostly along a, with 42% of its kinetic energy on Sr (28% on Sr2 and 15% on Sr1), 37% on Ta and 17% on O (11% on O3). A mode can be low because its atoms are heavy, so these shares needn't show which atom is held most loosely.", "A separate calculation of its harmonic spectrum, by frozen waves, found no imaginary mode at its own wavevectors."]}, "run_times": {"this_property": ["Drawing of randomly displaced supercells: 2 s on 4 vCPUs (AMD EPYC).", "r²SCAN single point, 58 runs: from 7 s (70 atoms, 4 k-points) to 15 s (56 atoms, 2×2×2 k-mesh) on 16 vCPUs, summing to 10 min.", "r²SCAN single point, 46 runs: from 11 s (42 atoms, 4 k-points) to 27 s (70 atoms, 3 k-points) on 4 vCPUs (AMD EPYC), summing to 14 min.", "r²SCAN DFPT permittivity and Born charges with their ground state (14 atoms, 75 k-points, further k-points of its own for the field's response): 11 s on 16 vCPUs (AMD EPYC).", "phono3py and FourPhonon, phonon Boltzmann transport with three-phonon scattering and randomly sampled four-phonon processes, after a fit of force constants to given forces (14 atoms, 486 three-phonon q-points): 4.0 min on 16 vCPUs (AMD EPYC).", "Together these used 4.7 vCPU-hours."]}}